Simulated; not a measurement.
{"material": "amorphous Ge₃₂As₁₀Te₅₈", "family": "chalcogenide glasses", "design": {"Ge": 32, "As": 10, "Sb": 0, "Si": 0, "Ga": 0, "chalcogens": {"Te": 100}}, "nominal_atomic_percent": {"Ge": 32, "As": 10, "Te": 58.0}, "method": "One small cell of this glass, which a learned potential quenched from the melt. r²SCAN-D3 in the DFT code relaxed the atoms without spin, in a cell whose volume the potential had set, and HSE06 was run on the result. A gap lies between a cell's highest filled and lowest empty levels at Γ. The gap without tail states leaves about four orbitals per hundred atoms out of each band. The formation energy is from the elements' crystals, with no correction. The quench is many orders of magnitude faster than any real melt's, and the glass has no hydrogen or pores, so a deposited film may be denser or lighter. This composition may crystallise or unmix when it is really melted. In tests r²SCAN-D3 lowered the potential's resting cells by 20 to 75 meV/atom, so the potential's structures are approximate.", "check_against_measurements": "None of these values has been checked against measurements.", "atoms_in_the_cell": {"As": 8, "Ge": 26, "Te": 47}, "shows_crystalline_order": false, "formation_energy_ev_per_atom": 0.06, "r2scan_gap_ev": 0.615, "r2scan_gap_without_tail_states_ev": 0.968, "hse06_gap_ev": 0.852, "hse06_gap_without_tail_states_ev": 1.299, "relaxation": {"converged": true, "steps": 27, "energy_change_ev": -3.165, "largest_force_left_ev_per_angstrom": 0.047}, "structure_from_the_learned_potential": {"cubic_cell_side_angstrom": 13.903, "positions_angstrom": {"As": [[2.95, 6.622, 7.215], [5.318, 9.415, 12.284], [6.48, 2.643, 12.269], [8.107, 11.26, 10.667], [9.111, 13.222, 6.739], [9.022, 1.113, 8.509], [12.309, 12.79, 4.557], [4.905, 8.264, 1.541]], "Ge": [[12.988, 13.458, 2.283], [7.359, 7.485, 4.667], [5.367, 0.596, 4.689], [5.597, 13.888, 0.9], [13.663, 9.849, 0.49], [5.921, 7.046, 11.65], [1.777, 10.512, 11.092], [10.651, 0.596, 5.245], [5.785, 4.143, 0.408], [9.156, 12.9, 2.174], [13.756, 7.359, 11.626], [0.952, 1.598, 4.903], [12.608, 1.467, 9.791], [11.839, 5.562, 0.018], [3.22, 2.418, 7.617], [13.476, 1.52, 7.254], [3.091, 13.844, 7.225], [12.374, 3.562, 11.211], [5.517, 9.073, 8.146], [4.804, 5.853, 2.203], [9.574, 9.497, 7.433], [8.465, 4.069, 11.887], [2.238, 0.495, 0.027], [1.586, 7.352, 3.629], [0.68, 0.194, 10.57], [11.718, 10.508, 10.951]], "Te": [[1.809, 8.577, 13.2], [10.399, 0.201, 10.551], [5.487, 10.935, 10.027], [5.434, 5.741, 4.779], [7.207, 9.76, 6.144], [3.032, 3.229, 5.142], [11.48, 5.631, 9.853], [9.288, 1.57, 3.21], [7.628, 10.357, 13.106], [13.129, 8.213, 2.756], [6.098, 6.707, 9.041], [10.416, 11.176, 3.811], [12.27, 5.528, 2.621], [9.027, 4.406, 9.349], [9.156, 8.919, 9.954], [1.404, 12.487, 8.629], [2.234, 5.274, 2.189], [0.975, 3.518, 8.52], [7.729, 0.717, 13.5], [11.594, 8.554, 12.954], [11.087, 7.695, 6.317], [4.125, 5.373, 12.575], [13.814, 2.01, 2.48], [5.485, 12.897, 6.955], [2.502, 1.763, 11.521], [13.85, 12.195, 12.283], [0.279, 4.654, 12.834], [2.24, 6.113, 9.697], [0.661, 6.574, 5.963], [5.583, 3.165, 8.545], [3.072, 9.258, 7.306], [1.079, 11.807, 2.008], [7.474, 2.248, 5.301], [11.229, 13.207, 0.409], [13.697, 9.248, 9.571], [7.439, 8.489, 2.27], [8.116, 6.406, 12.962], [11.03, 11.678, 7.66], [6.55, 0.74, 9.52], [3.48, 9.191, 3.549], [2.235, 13.216, 4.797], [10.57, 3.148, 13.217], [4.062, 12.517, 13.235], [11.468, 2.862, 6.267], [9.243, 5.864, 5.491], [4.151, 2.111, 1.503], [6.241, 12.471, 3.012]]}}, "structure_relaxed_by_dft": {"cubic_cell_side_angstrom": 13.903, "positions_angstrom": {"As": [[2.935, 6.802, 7.567], [5.584, 9.408, 12.401], [6.665, 2.312, 12.163], [9.598, 11.276, 10.392], [8.456, 13.849, 6.423], [8.718, 1.534, 8.42], [12.098, 12.747, 4.777], [5.26, 8.121, 1.578]], "Ge": [[12.877, 13.355, 2.509], [7.256, 7.415, 4.843], [4.911, 0.331, 4.374], [5.518, 13.492, 0.69], [13.782, 9.535, 0.64], [6.017, 6.971, 11.709], [1.704, 10.754, 10.624], [10.485, 0.672, 5.116], [6.104, 4.148, 0.58], [8.902, 12.311, 1.995], [0.166, 7.214, 11.368], [0.918, 1.663, 4.759], [12.378, 1.901, 9.539], [12.02, 5.733, 0.045], [3.03, 2.451, 7.381], [13.354, 1.638, 6.979], [2.927, 13.84, 7.238], [12.527, 3.614, 11.427], [5.578, 9.204, 8.393], [4.945, 5.769, 2.302], [9.562, 9.271, 7.563], [8.617, 3.935, 11.958], [2.268, 0.48, 13.683], [1.944, 7.447, 3.722], [0.373, 0.427, 10.383], [11.913, 10.739, 11.275]], "Te": [[1.792, 8.662, 13.017], [10.166, 0.51, 10.391], [5.605, 10.997, 10.259], [5.229, 5.83, 4.99], [7.217, 9.735, 6.314], [3.064, 3.211, 4.887], [11.652, 5.896, 10.435], [9.155, 1.095, 2.831], [8.004, 9.916, 13.243], [13.351, 8.219, 2.96], [6.133, 6.747, 9.022], [10.287, 11.083, 3.967], [12.55, 5.542, 2.755], [9.407, 4.466, 9.523], [9.153, 8.682, 10.054], [0.975, 12.584, 8.457], [2.345, 5.469, 2.088], [0.838, 3.573, 8.264], [7.648, 0.02, 13.006], [11.391, 9.402, 13.485], [10.979, 7.663, 6.082], [4.408, 5.115, 12.619], [0.016, 1.844, 2.303], [5.327, 12.918, 6.966], [2.551, 1.591, 11.203], [13.861, 12.391, 12.206], [0.434, 4.5, 13.088], [2.423, 6.532, 10.124], [0.8, 6.843, 6.033], [5.361, 3.309, 8.254], [3.223, 9.385, 7.305], [0.798, 11.498, 2.168], [7.381, 1.988, 5.035], [11.076, 13.464, 0.694], [13.425, 9.372, 9.594], [7.73, 8.388, 2.469], [8.172, 6.275, 13.098], [10.517, 11.668, 7.921], [6.333, 1.104, 9.704], [3.725, 9.368, 3.325], [2.165, 13.182, 4.821], [10.717, 3.252, 13.426], [3.802, 12.141, 13.239], [11.396, 3.0, 5.789], [8.978, 5.819, 5.91], [4.241, 1.834, 1.308], [5.923, 12.129, 2.903]]}}, "run_times": ["a learned potential's quench at 0.5 K/ps in LAMMPS, 4 melts to a run, 4 runs (400 atoms): 4,160 to 6,607 s each on 4 vCPUs (AMD EPYC, Intel Xeon).", "a learned potential's quench of 6 small cells in LAMMPS (81 atoms): 274 s on 4 vCPUs (AMD EPYC).", "r²SCAN-D3 relaxation, 6 runs (79 to 81 atoms): 197 to 594 s each on 16 vCPUs (AMD EPYC, Intel Xeon).", "r²SCAN-D3 single point, 6 runs (79 to 81 atoms): 8 to 18 s each on 16 vCPUs (AMD EPYC, Intel Xeon).", "HSE06 single point, 6 runs (79 to 81 atoms): 29 to 59 s each on 16 vCPUs (AMD EPYC)."]}